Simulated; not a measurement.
{"series": "Paramagnetic defects on a site of Hf in hafnon, HfSiO₄, at the charge +1", "what_changes": "what is there (a small v is a vacancy)", "about": "These values are gathered from the members' own records, and the series may have further members that aren't given here. A pair of members is compared in the methods that have both. The methods disagree on it if two put it in opposite orders, each by more than any stated margin, and it's otherwise too close to tell if one is within that margin. Signs are counted likewise. A percentage is null where the mean size is within the margin. Agreement between methods doesn't show that they're right.", "quantities": [{"quantity": "the principal hyperfine coupling of ¹⁷⁷Hf, for the shell and along the axis where it's largest in HSE06, in MHz", "methods_and_checks": ["These are calculated by DFT in VASP, in HSE06, a dielectric-dependent PBE0, r²SCAN and PBEsol, all at HSE06's static structure, with no spin–orbit coupling. Even in the hybrids, a small isotropic part can be off by tens of per cent or more for that reason, as each record's tests on radicals show. Each cell has one k-point. For the same spin density a coupling goes as 1/S. Against measured couplings, HSE06's median error in size was 7% for nuclei other than transition-metal guests' own, which passed our check, and 39% for those, which missed it: d³ and d⁵ ions were too small, and the d⁷ and d⁸ ions of Co, Ni and Cu too large."], "members": [{"member": "Co_Hf, S = 3", "note": "another state is close; perhaps not the lowest state", "HSE06": -3.32, "DD-PBE0": -3.33, "r²SCAN": -3.2, "PBEsol": -2.45}, {"member": "Cu_Hf, S = 2", "note": "the PAW file's error in its metal's a is large; perhaps not the lowest state", "HSE06": -4.98, "DD-PBE0": -5.01, "r²SCAN": -4.85, "PBEsol": -4.0}, {"member": "Fe_Hf, S = 7/2", "HSE06": -2.75, "DD-PBE0": -2.79, "r²SCAN": -2.59, "PBEsol": -1.94}, {"member": "Ge_Hf, S = 1/2", "HSE06": -17.4, "DD-PBE0": -17.7, "r²SCAN": -15.9, "PBEsol": -11.5}, {"member": "La_Hf, S = 1", "HSE06": -9.53, "DD-PBE0": -9.76, "r²SCAN": -8.49, "PBEsol": -6.59}, {"member": "Mn_Hf, S = 2", "note": "another state is close", "HSE06": -3.45, "DD-PBE0": -3.5, "r²SCAN": -3.32, "PBEsol": -2.49}, {"member": "Sc_Hf, S = 1", "note": "perhaps not the lowest state", "HSE06": -9.59, "DD-PBE0": -9.76, "r²SCAN": -8.76, "PBEsol": -6.94}, {"member": "Si_Hf, S = 1/2", "note": "perhaps not the lowest state", "HSE06": -16.4, "DD-PBE0": -16.7, "r²SCAN": -15.0, "PBEsol": -11.1}, {"member": "Sn_Hf, S = 1/2", "HSE06": -18.3, "DD-PBE0": -18.8, "r²SCAN": -15.9, "PBEsol": -11.3}, {"member": "Ti_Hf, S = 1/2", "HSE06": -19.5, "DD-PBE0": -19.8, "r²SCAN": -17.2, "PBEsol": -12.0}, {"member": "v_Hf, S = 1/2", "note": "perhaps not the lowest state", "HSE06": -13.5, "DD-PBE0": -13.5, "r²SCAN": -13.3, "PBEsol": -10.7}], "agreement": {"margin": 1.0, "all methods": {"on_each_member's_sign": {"agree": 11, "disagree": 0}, "on_each_pair's_order": {"agree": 42, "disagree": 0, "too_close_to_tell": 13}}, "DD-PBE0 against HSE06": {"on_each_member's_sign": {"agree": 11, "disagree": 0}, "on_each_pair's_order": {"agree": 48, "disagree": 0, "too_close_to_tell": 7}, "mean_difference": -0.175, "mean_absolute_difference_as_percent_of_the_mean_size": 1.6, "mean_absolute_difference_in_changes_between_members_as_percent_of_their_mean_size": 2.4}, "r²SCAN against HSE06": {"on_each_member's_sign": {"agree": 11, "disagree": 0}, "on_each_pair's_order": {"agree": 48, "disagree": 0, "too_close_to_tell": 7}, "mean_difference": 0.928, "mean_absolute_difference_as_percent_of_the_mean_size": 8.6, "mean_absolute_difference_in_changes_between_members_as_percent_of_their_mean_size": 13.0}, "PBEsol against HSE06": {"on_each_member's_sign": {"agree": 11, "disagree": 0}, "on_each_pair's_order": {"agree": 42, "disagree": 0, "too_close_to_tell": 13}, "mean_difference": 3.43, "mean_absolute_difference_as_percent_of_the_mean_size": 31.8, "mean_absolute_difference_in_changes_between_members_as_percent_of_their_mean_size": 38.5}}}, {"quantity": "the principal hyperfine coupling of ¹⁷O, for the shell and along the axis where it's largest in HSE06, in MHz", "methods_and_checks": ["These are calculated by DFT in VASP, in HSE06, a dielectric-dependent PBE0, r²SCAN and PBEsol, all at HSE06's static structure, with no spin–orbit coupling. Even in the hybrids, a small isotropic part can be off by tens of per cent or more for that reason, as each record's tests on radicals show. Each cell has one k-point. For the same spin density a coupling goes as 1/S. Against measured couplings, HSE06's median error in size was 7% for nuclei other than transition-metal guests' own, which passed our check, and 39% for those, which missed it: d³ and d⁵ ions were too small, and the d⁷ and d⁸ ions of Co, Ni and Cu too large."], "members": [{"member": "Co_Hf, S = 3", "note": "another state is close; perhaps not the lowest state", "HSE06": -55.0, "DD-PBE0": -55.9, "r²SCAN": -53.4, "PBEsol": -32.1}, {"member": "Cu_Hf, S = 2", "note": "the PAW file's error in its metal's a is large; perhaps not the lowest state", "HSE06": -77.6, "DD-PBE0": -78.8, "r²SCAN": -79.8, "PBEsol": -45.6}, {"member": "Fe_Hf, S = 7/2", "HSE06": -45.3, "DD-PBE0": -45.9, "r²SCAN": -47.4, "PBEsol": -33.7}, {"member": "Ge_Hf, S = 1/2", "HSE06": -278.0, "DD-PBE0": -284.0, "r²SCAN": -272.0, "PBEsol": -168.0}, {"member": "La_Hf, S = 1", "HSE06": -120.0, "DD-PBE0": -122.0, "r²SCAN": -121.0, "PBEsol": -83.5}, {"member": "Mn_Hf, S = 2", "note": "another state is close", "HSE06": -70.1, "DD-PBE0": -71.9, "r²SCAN": -68.4, "PBEsol": -44.5}, {"member": "Sc_Hf, S = 1", "note": "perhaps not the lowest state", "HSE06": -143.0, "DD-PBE0": -147.0, "r²SCAN": -120.0, "PBEsol": -69.1}, {"member": "Si_Hf, S = 1/2", "note": "perhaps not the lowest state", "HSE06": -282.0, "DD-PBE0": -290.0, "r²SCAN": -273.0, "PBEsol": -172.0}, {"member": "Sn_Hf, S = 1/2", "HSE06": -245.0, "DD-PBE0": -251.0, "r²SCAN": -236.0, "PBEsol": -149.0}, {"member": "Ti_Hf, S = 1/2", "HSE06": -262.0, "DD-PBE0": -268.0, "r²SCAN": -255.0, "PBEsol": -153.0}, {"member": "v_Hf, S = 1/2", "note": "perhaps not the lowest state", "HSE06": -303.0, "DD-PBE0": -307.0, "r²SCAN": -330.0, "PBEsol": -199.0}], "agreement": {"margin": 1.0, "all methods": {"on_each_member's_sign": {"agree": 11, "disagree": 0}, "on_each_pair's_order": {"agree": 52, "disagree": 2, "too_close_to_tell": 1}}, "DD-PBE0 against HSE06": {"on_each_member's_sign": {"agree": 11, "disagree": 0}, "on_each_pair's_order": {"agree": 55, "disagree": 0}, "mean_difference": -3.68, "mean_absolute_difference_as_percent_of_the_mean_size": 2.2, "mean_absolute_difference_in_changes_between_members_as_percent_of_their_mean_size": 2.5}, "r²SCAN against HSE06": {"on_each_member's_sign": {"agree": 11, "disagree": 0}, "on_each_pair's_order": {"agree": 53, "disagree": 0, "too_close_to_tell": 2}, "mean_difference": 2.27, "mean_absolute_difference_as_percent_of_the_mean_size": 4.8, "mean_absolute_difference_in_changes_between_members_as_percent_of_their_mean_size": 10.5}, "PBEsol against HSE06": {"on_each_member's_sign": {"agree": 11, "disagree": 0}, "on_each_pair's_order": {"agree": 53, "disagree": 2}, "mean_difference": 66.5, "mean_absolute_difference_as_percent_of_the_mean_size": 38.9, "mean_absolute_difference_in_changes_between_members_as_percent_of_their_mean_size": 39.0}}}, {"quantity": "the principal hyperfine coupling of ²⁹Si, for the shell and along the axis where it's largest in HSE06, in MHz", "methods_and_checks": ["These are calculated by DFT in VASP, in HSE06, a dielectric-dependent PBE0, r²SCAN and PBEsol, all at HSE06's static structure, with no spin–orbit coupling. Even in the hybrids, a small isotropic part can be off by tens of per cent or more for that reason, as each record's tests on radicals show. Each cell has one k-point. For the same spin density a coupling goes as 1/S. Against measured couplings, HSE06's median error in size was 7% for nuclei other than transition-metal guests' own, which passed our check, and 39% for those, which missed it: d³ and d⁵ ions were too small, and the d⁷ and d⁸ ions of Co, Ni and Cu too large."], "members": [{"member": "Co_Hf, S = 3", "note": "another state is close; perhaps not the lowest state", "HSE06": 5.23, "DD-PBE0": 5.27, "r²SCAN": 5.26, "PBEsol": 4.19}, {"member": "Cu_Hf, S = 2", "note": "the PAW file's error in its metal's a is large; perhaps not the lowest state", "HSE06": 7.98, "DD-PBE0": 7.97, "r²SCAN": 7.97, "PBEsol": 5.76}, {"member": "Fe_Hf, S = 7/2", "HSE06": 6.11, "DD-PBE0": 6.17, "r²SCAN": 6.13, "PBEsol": 4.79}, {"member": "Ge_Hf, S = 1/2", "HSE06": 28.3, "DD-PBE0": 28.6, "r²SCAN": 28.1, "PBEsol": 21.7}, {"member": "La_Hf, S = 1", "HSE06": 13.2, "DD-PBE0": 13.4, "r²SCAN": 12.5, "PBEsol": 9.87}, {"member": "Mn_Hf, S = 2", "note": "another state is close", "HSE06": 7.79, "DD-PBE0": 7.83, "r²SCAN": 7.93, "PBEsol": 6.78}, {"member": "Sc_Hf, S = 1", "note": "perhaps not the lowest state", "HSE06": 14.9, "DD-PBE0": 15.0, "r²SCAN": 13.4, "PBEsol": 9.41}, {"member": "Si_Hf, S = 1/2", "note": "perhaps not the lowest state", "HSE06": 29.9, "DD-PBE0": 30.1, "r²SCAN": 30.2, "PBEsol": 24.4}, {"member": "Sn_Hf, S = 1/2", "HSE06": 22.8, "DD-PBE0": 23.2, "r²SCAN": 21.7, "PBEsol": 15.3}, {"member": "Ti_Hf, S = 1/2", "HSE06": 25.6, "DD-PBE0": 26.1, "r²SCAN": 24.2, "PBEsol": 17.2}, {"member": "v_Hf, S = 1/2", "note": "perhaps not the lowest state", "HSE06": 33.2, "DD-PBE0": 33.3, "r²SCAN": 34.4, "PBEsol": 28.0}], "agreement": {"margin": 1.0, "all methods": {"on_each_member's_sign": {"agree": 11, "disagree": 0}, "on_each_pair's_order": {"agree": 51, "disagree": 0, "too_close_to_tell": 4}}, "DD-PBE0 against HSE06": {"on_each_member's_sign": {"agree": 11, "disagree": 0}, "on_each_pair's_order": {"agree": 53, "disagree": 0, "too_close_to_tell": 2}, "mean_difference": 0.175, "mean_absolute_difference_as_percent_of_the_mean_size": 1.0, "mean_absolute_difference_in_changes_between_members_as_percent_of_their_mean_size": 1.5}, "r²SCAN against HSE06": {"on_each_member's_sign": {"agree": 11, "disagree": 0}, "on_each_pair's_order": {"agree": 52, "disagree": 0, "too_close_to_tell": 3}, "mean_difference": -0.293, "mean_absolute_difference_as_percent_of_the_mean_size": 3.4, "mean_absolute_difference_in_changes_between_members_as_percent_of_their_mean_size": 7.5}, "PBEsol against HSE06": {"on_each_member's_sign": {"agree": 11, "disagree": 0}, "on_each_pair's_order": {"agree": 51, "disagree": 0, "too_close_to_tell": 4}, "mean_difference": -4.33, "mean_absolute_difference_as_percent_of_the_mean_size": 24.4, "mean_absolute_difference_in_changes_between_members_as_percent_of_their_mean_size": 25.6}}}]}